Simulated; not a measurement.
{"series": "Mn clusters on bare CoSi₂(111), ending in a Si–Co–Si trilayer", "what_changes": "the number of atoms", "about": "These values are gathered from the members' own records, and the series may have further members that aren't given here. A pair of members is compared in the methods that have both. The methods disagree on it if two put it in opposite orders, each by more than any stated margin, and it's otherwise too close to tell if one is within that margin. Signs are counted likewise. A percentage is null where the mean size is within the margin. Agreement between methods doesn't show that they're right.", "quantities": [{"quantity": "binding of the last atom, against a lone adatom, in eV", "methods_and_checks": ["Slab DFT in our DFT code, on the lowest flat and heaped clusters that a search with learned potentials and DFT found. Each semilocal method relaxed those, and any hybrid's or VASP's values are single points. A positive binding is a gain. One that breaks or much stretches a bond of the slab counts as reacted, and is used only where no other was found, or where most clusters react. A cluster is heaped if an atom sits on top of others, or stands over 1.2 Å above one and clearly further from the slab, so an upright one counts. Any other is called flat, and can be tilted, puckered or even three-dimensional. Either may be a saddle. This method missed our own marks against measurements. In r²SCAN+rVV10, dimers' binding on metals had a median error of 47% (0.09 eV; always guessing the measured median gives 34%), too strong in 6 of 14, with the right sign in 10 of 11 changes over 0.1 eV. Lone atoms' binding, nearly all on metals, had a median error of 26% (0.53 eV; always guessing the measured median gives 15%), too strong in 21 of 26, with the right sign in 48 of 62 changes over 0.1 eV. Whether the flat cluster of six is the lower gave the observed wetting in 50 of 59 pairs, and wrongly said 'wets' in 9 and 'does not wet' in 0, while guessing that metals alone are wetted gets 50. No nitride, silica or passivated face was among these. The search can miss a form's lowest cluster, and the slab, its mesh or a sheet's cell can be too small. A search of twice the effort from another seed, on 25 random pairs whose surface mostly stays intact, ended over 0.1 eV lower for 8 of 129 structures and as much higher for 1 (by at most 1.2 eV, or 11% of that one's binding against free atoms). It found 6 forms that the first hadn't, and missed 3. With a denser mesh (and a metal one layer thicker) or a wider sheet, the binding per atom of 12 clusters of four against free atoms moved by at most 0.09 eV (2%). Heaped less flat moved by at most 0.11 eV (10% of its mean size), but for one case whose new search missed the lowest heap, by 2.0 eV."], "members": [{"member": "2 atoms", "r²SCAN+rVV10": -1.47, "RPBE": -1.32}, {"member": "5 atoms", "note": "Its flat form's atoms differ in height by 1.2 Å, so that form isn't a level layer. Its own record lists doubts.", "r²SCAN+rVV10": -1.69, "RPBE": -1.49}, {"member": "6 atoms", "note": "Its flat form's atoms differ in height by 1.0 Å, so that form isn't a level layer. Its own record lists doubts.", "r²SCAN+rVV10": -0.75, "RPBE": -1.16}], "agreement": {"margin": 0.05, "RPBE against r²SCAN+rVV10": {"on_each_member's_sign": {"agree": 3, "disagree": 0}, "on_each_pair's_order": {"agree": 3, "disagree": 0}, "mean_difference": -0.02, "mean_absolute_difference_as_percent_of_the_mean_size": 19.4, "mean_absolute_difference_in_changes_between_members_as_percent_of_their_mean_size": 64.9}}}, {"quantity": "heaped less flat, for the whole cluster (positive if flat is lower), in eV", "methods_and_checks": ["Slab DFT in our DFT code, on the lowest flat and heaped clusters that a search with learned potentials and DFT found. Each semilocal method relaxed those, and any hybrid's or VASP's values are single points. A positive binding is a gain. One that breaks or much stretches a bond of the slab counts as reacted, and is used only where no other was found, or where most clusters react. A cluster is heaped if an atom sits on top of others, or stands over 1.2 Å above one and clearly further from the slab, so an upright one counts. Any other is called flat, and can be tilted, puckered or even three-dimensional. Either may be a saddle. This method missed our own marks against measurements. In r²SCAN+rVV10, dimers' binding on metals had a median error of 47% (0.09 eV; always guessing the measured median gives 34%), too strong in 6 of 14, with the right sign in 10 of 11 changes over 0.1 eV. Lone atoms' binding, nearly all on metals, had a median error of 26% (0.53 eV; always guessing the measured median gives 15%), too strong in 21 of 26, with the right sign in 48 of 62 changes over 0.1 eV. Whether the flat cluster of six is the lower gave the observed wetting in 50 of 59 pairs, and wrongly said 'wets' in 9 and 'does not wet' in 0, while guessing that metals alone are wetted gets 50. No nitride, silica or passivated face was among these. The search can miss a form's lowest cluster, and the slab, its mesh or a sheet's cell can be too small. A search of twice the effort from another seed, on 25 random pairs whose surface mostly stays intact, ended over 0.1 eV lower for 8 of 129 structures and as much higher for 1 (by at most 1.2 eV, or 11% of that one's binding against free atoms). It found 6 forms that the first hadn't, and missed 3. With a denser mesh (and a metal one layer thicker) or a wider sheet, the binding per atom of 12 clusters of four against free atoms moved by at most 0.09 eV (2%). Heaped less flat moved by at most 0.11 eV (10% of its mean size), but for one case whose new search missed the lowest heap, by 2.0 eV."], "members": [{"member": "4 atoms", "note": "Its flat form's atoms differ in height by 1.1 Å, so that form isn't a level layer. Its own record lists doubts.", "r²SCAN+rVV10": 3.58, "RPBE": 3.63}, {"member": "5 atoms", "note": "Its flat form's atoms differ in height by 1.2 Å, so that form isn't a level layer. Its own record lists doubts.", "r²SCAN+rVV10": 2.26, "RPBE": 2.16}, {"member": "6 atoms", "note": "Its flat form's atoms differ in height by 1.0 Å, so that form isn't a level layer. Its own record lists doubts.", "r²SCAN+rVV10": 0.69, "RPBE": 0.49}], "agreement": {"margin": 0.05, "RPBE against r²SCAN+rVV10": {"on_each_member's_sign": {"agree": 3, "disagree": 0}, "on_each_pair's_order": {"agree": 3, "disagree": 0}, "mean_difference": -0.0833, "mean_absolute_difference_as_percent_of_the_mean_size": 5.4, "mean_absolute_difference_in_changes_between_members_as_percent_of_their_mean_size": 8.7}}}]}